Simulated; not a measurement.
{"material": "P4/mbm Ta₃B₂(110) on P-3m1 SnS₂(0001)", "family": "metals on semiconductors and insulators", "design": {"substrate": "SnS2", "film": "Ta3B2", "fit": 1}, "method": "One abrupt interface between two stoichiometric slabs in vacuum, at 0 K, with the film strained to the substrate. Indices are on the axes of each space group's standard setting. Each crystal was relaxed beforehand in r²SCAN+rVV10 in VASP. The learned potential PET-MAD ranked its faces and endings, and with D3 chose the arrangement, and but for magnetic metals and some other magnets set the film's thinning and inner displacements and each slab's far face, which DFT holds as they are. r²SCAN+rVV10 in our DFT code (PAW, 480 eV, dipole correction) relaxed up to 6 Å on each side of the interface, and the same atoms of each slab alone, for up to three pairs of endings. The values are those of the pair with the highest work of separation less the cost of its two cuts, which is the potential's less what the bare slabs gain in DFT. A further search with PET-MAD and D3 then tried the pairs of endings for which the first had kept no abrupt placing, and kept the lowest abrupt one or, failing that, the lowest that reacts. Its best pair of endings was relaxed in the same way, with its next if that was within 0.5 J/m², unless the potential put them over 1.5 J/m² behind the first search's best. Band edges are those of the unstrained bulk crystals in HSE06, plus any spin–orbit shift, lined up by the atoms' potentials in each slab's middle, and followed to the interface along any field there. The spin–orbit shifts of SnS₂ are from r²SCAN in VASP.", "check_against_measurements": {"summary": "The barriers were compared with published measurements on 249 pairs, whatever face was measured and with a pair's two barriers related by its measured gap, and were 0.45 eV off for electrons and 0.53 for holes (root mean square), with the largest misses on wide gaps. Their differences between two substrates under one metal beat predicting none, though for electrons only narrowly without the gaps of over 5 eV, but those between two metals on one substrate didn't: they were 0.44 eV off against 0.38, though 70% of those measured at 0.2 eV or more had the right sign. The works were compared with those of 62 pairs, mostly from liquid drops on ceramics or glass and then raised by 28% (the median by which the solid metals' calculated surface energies exceed their liquids' measured surface tensions), and were 0.76 J/m² too high on average, most of all on nitrides, SiC and diamond, and their differences were worse than predicting none (1.04 against 0.54 J/m²). The dipole is unchecked. Where two metals' barriers were calculated to differ by 0.65 eV or more, the measured difference was typically a third of that, so a ranking of metals is the calculation's, and may not hold in real contacts. The 25 electron barriers that were calculated at 0.6 eV or less, with 1.5 eV or more for holes, were 0.5 eV too low on average. About a fifth of the library was added after this comparison: most of its magnets, ordered alloys and semimetals, every crystal of over 24 atoms, and those with Pr, Nd or a noble gas. Eleven electron barriers with those metals, seven of them Cr's, were then 0.77 eV off, or 0.43 without Cr on BN, which was 2.2 eV too low. Three more were stopped unfinished.", "properties": {"electron barrier": {"bar": "missed, with an error in a change of substrate of 0.63 eV, against a bar of 0.40 and 1.31 for predicting no change", "least_change_taken_as_resolved": "0.65 eV"}, "hole barrier": {"bar": "missed, with an error in a change of substrate of 0.80 eV, against a bar of 0.40 and 1.71 for predicting no change", "least_change_taken_as_resolved": "0.8 eV"}}, "failed": {"a barrier's change between two metals on one substrate": "an error of 0.44 eV, against a bar of 0.40 and 0.38 for predicting no change", "work of separation": "an error in a change of 1.04 J/m², against a bar of 0.45 and 0.54 for predicting no change"}}, "known_limit": "Against measurements of liquid metals on crystals with a gap, this method's works of separation did worse than predicting no change. They are those of ideal, clean faces, and can be many times the measured ones, above all on diamond, SiC and nitrides.", "warnings": ["Nothing tests how far the two crystals would react in time, or whether this interface could be grown. Other faces, endings or oxygen contents can give very different values."], "caution": "Some of these results are doubtful; see the notes after them.", "substrate": {"formula": "SnS2", "space_group": "P-3m1", "lattice_lengths_A": [3.664, 3.664, 5.928], "face": "(0001)", "cells_in_the_ending": 1, "outer_planes_before_relaxing": "S, Sn at 1.5 Å, S at 2.9 Å", "on_the_relaxed_bare_face": "each element's outermost atom lies at a depth of 0.0 Å for S and 1.5 Å for Sn", "hse06_gap_eV": 2.27, "r2scan_rvv10_gap_without_spin_orbit_coupling_eV": 1.69, "spin_orbit_coupling_included": true, "bare_ionisation_energy_eV": 7.31, "bare_electron_affinity_eV": 5.03}, "film": {"formula": "Ta3B2", "space_group": "P4/mbm", "lattice_lengths_A": [6.169, 6.169, 3.28], "face": "(110)", "cells_in_the_ending": 1, "outer_planes_before_relaxing": "Ta, Ta₂ at 0.6 Å, Ta at 1.3 Å, B at 1.9 Å", "on_the_relaxed_bare_face": "each element's outermost atom lies at a depth of 0.0 Å for Ta and 1.7 Å for B", "note": "The lattice lengths are the unstrained crystal's, and the bare levels the strained film's.", "bare_work_function_eV": 4.86}, "fit": "2 cells of Ta₃B₂(110) on 5 of SnS₂(0001), with [001] along [1-100], in 58.1 Å² and 120 atoms; the film is strained by +5.0% and −3.3% in the plane and −0.3% along its normal", "values": {"electron_barrier_eV": 0.73, "hole_barrier_eV": 1.54, "work_of_separation_J_per_m2": 4.21, "shortest_distance_across_A": 2.42, "interface_dipole_eV": -0.9}, "standard_errors": {}, "definitions": {"electron_barrier_eV": "The substrate's conduction edge less the Fermi level.", "hole_barrier_eV": "The Fermi level less the substrate's valence edge.", "work_of_separation_J_per_m2": "The energy to part the interface into two relaxed slabs, with the film still strained.", "shortest_distance_across_A": "The shortest distance between an atom of the substrate and one of the film.", "interface_dipole_eV": "How far joining raises the film's levels against the substrate's, from where a common vacuum level puts them."}, "search": ["the learned potential PET-MAD, with D3's dispersion, relaxed 30 placings of 3 pairs of endings in its first search and 32 more in its further one, and has a work of separation of 4.33 J/m² for the reported placing", "SnS₂ ends, before relaxing and in one cell of its face, in S, Sn at 1.5 Å, S at 2.9 Å", "Ta₃B₂ ends, before relaxing and in one cell of its face, in Ta, Ta₂ at 0.6 Å, Ta at 1.3 Å, B at 1.9 Å"], "other_endings": ["in the potential alone with Ta₃B₂ ending in B, Ta₂B₂ at 0.9 Å, B at 1.9 Å, Ta at 2.5 Å, from a further search, which ranks 1.91 J/m² behind there; it didn't go on to DFT"], "bonding": "shortest distance across 2.42 Å (Ta–S, the film's atom first); contacts within 1.17 times their covalent radii and 0.7 Å of both atoms' shortest: Ta–S 29.2 per nm² at 2.42–2.52 Å", "structure": {"cell_A": [[0.0, 6.346, 0.0], [-9.16, -3.173, 0.0], [0.0, 0.0, 50.4]], "symbols": "S Sn S S Sn S S Sn S S Sn S S Sn S S Sn S S Sn S S Sn S S Sn S S Sn S S Sn S S Sn S S Sn S S Sn S S Sn S S Sn S S Sn S S Sn S S Sn S S Sn S B Ta Ta B B B Ta Ta Ta Ta B Ta Ta B B B Ta Ta Ta Ta B Ta Ta B B B Ta Ta Ta Ta B Ta Ta B B B Ta Ta Ta Ta B Ta Ta B B B Ta Ta Ta Ta B Ta Ta B B B Ta Ta Ta Ta", "substrate_atoms": 60, "positions_from_the_learned_potential_A": [[-5.49, 1.06, 7.59], [-7.33, 0.0, 9.06], [-7.33, 2.12, 10.52], [-5.5, 1.06, 13.52], [-7.33, 0.0, 14.98], [-7.33, 2.12, 16.44], [-5.5, 1.06, 19.44], [-7.33, 0.0, 20.91], [-7.33, 2.12, 22.37], [-5.56, 1.1, 25.45], [-7.46, 0.07, 26.86], [-8.09, 1.56, 30.12], [-1.83, 1.06, 7.59], [-3.66, 0.0, 9.06], [-3.66, 2.12, 10.52], [-1.83, 1.06, 13.52], [-3.66, 0.0, 14.98], [-3.66, 2.12, 16.44], [-1.83, 1.06, 19.44], [-3.66, 0.0, 20.91], [-3.66, 2.12, 22.37], [-1.81, 1.0, 25.18], [-3.62, 0.0, 26.72], [-2.46, 1.56, 29.13], [-3.66, 4.23, 7.59], [-5.49, 3.18, 9.06], [-5.5, -1.05, 10.52], [-3.66, 4.23, 13.52], [-5.5, 3.17, 14.98], [-5.5, -1.06, 16.44], [-3.66, 4.23, 19.44], [-5.5, 3.17, 20.91], [-5.5, -1.06, 22.37], [-3.71, 4.14, 25.4], [-5.47, 3.16, 26.99], [-5.39, -0.05, 29.32], [-7.33, -2.11, 7.59], [-9.16, -3.17, 9.06], [-0.0, 2.12, 10.52], [-7.33, -2.12, 13.52], [0.0, 0.0, 14.98], [0.0, 2.12, 16.44], [-7.33, -2.12, 19.44], [0.0, 0.0, 20.91], [0.0, 2.12, 22.37], [-7.26, -2.1, 25.49], [-0.05, 6.29, 26.75], [-8.09, -1.65, 30.11], [-9.16, 1.06, 7.59], [-1.83, 3.18, 9.06], [-1.83, 5.29, 10.52], [0.0, 4.23, 13.52], [-1.83, 3.17, 14.98], [-1.83, 5.29, 16.44], [0.0, 4.23, 19.44], [-1.83, 3.17, 20.91], [-1.83, 5.29, 22.37], [-9.12, 1.11, 25.13], [-1.69, 3.13, 26.61], [-2.44, 4.7, 29.12], [-3.47, 4.71, 42.81], [-1.9, 3.13, 42.18], [-5.05, 3.13, 42.18], [-9.12, 1.54, 41.99], [-6.99, 1.54, 41.99], [-3.47, 4.71, 41.08], [-8.06, -0.05, 40.68], [-5.74, -1.63, 39.97], [-1.21, 4.71, 39.96], [-3.48, 3.13, 39.31], [-8.06, 1.54, 38.73], [-6.43, -0.05, 37.79], [-0.52, 3.12, 37.79], [-4.47, 4.71, 37.79], [-2.48, 4.72, 37.79], [-8.05, 1.54, 36.85], [-3.48, 3.13, 36.24], [-1.19, 4.71, 35.62], [-5.76, -1.63, 35.61], [-8.05, -0.05, 34.99], [-3.48, 4.71, 34.38], [-1.85, 3.12, 33.45], [-5.09, 3.12, 33.42], [-9.11, 1.54, 33.47], [-7.0, 1.54, 33.46], [-3.47, 4.7, 32.5], [-8.06, -0.05, 32.04], [-5.81, -1.64, 31.15], [-1.15, 4.69, 31.22], [-3.47, 3.13, 30.7], [-3.47, 1.54, 42.81], [-1.9, -0.05, 42.18], [-5.05, -0.05, 42.18], [-9.12, -1.64, 41.99], [-6.99, -1.63, 41.99], [-3.47, 1.54, 41.08], [-8.06, 3.12, 40.68], [-5.74, 1.54, 39.97], [-1.21, 1.54, 39.96], [-3.48, -0.05, 39.31], [-8.06, -1.63, 38.73], [-6.43, 3.13, 37.79], [-0.52, -0.05, 37.79], [-4.47, 1.54, 37.79], [-2.48, 1.54, 37.79], [-8.05, -1.63, 36.85], [-3.48, -0.05, 36.24], [-1.19, 1.54, 35.62], [-5.76, 1.54, 35.61], [-8.05, 3.13, 34.99], [-3.48, 1.54, 34.38], [-1.86, -0.05, 33.43], [-5.09, -0.05, 33.41], [-9.11, -1.63, 33.47], [-7.0, -1.64, 33.46], [-3.47, 1.55, 32.49], [-8.07, 3.13, 32.05], [-5.81, 1.54, 31.15], [-1.15, 1.56, 31.22], [-3.42, -0.05, 30.74]], "relaxed_positions_A": [[-5.49, 1.06, 7.59], [-7.33, 0.0, 9.06], [-7.33, 2.12, 10.52], [-5.5, 1.06, 13.52], [-7.33, 0.0, 14.98], [-7.33, 2.12, 16.44], [-5.5, 1.06, 19.44], [-7.33, 0.0, 20.91], [-7.33, 2.12, 22.37], [-5.56, 1.11, 25.39], [-7.44, 0.08, 26.81], [-8.11, 1.55, 30.21], [-1.83, 1.06, 7.59], [-3.66, 0.0, 9.06], [-3.66, 2.12, 10.52], [-1.83, 1.06, 13.52], [-3.66, 0.0, 14.98], [-3.66, 2.12, 16.44], [-1.83, 1.06, 19.44], [-3.66, 0.0, 20.91], [-3.66, 2.12, 22.37], [-1.78, 1.0, 25.12], [-3.61, 0.0, 26.65], [-2.41, 1.54, 29.24], [-3.66, 4.23, 7.59], [-5.49, 3.18, 9.06], [-5.5, -1.05, 10.52], [-3.66, 4.23, 13.52], [-5.5, 3.17, 14.98], [-5.5, -1.06, 16.44], [-3.66, 4.23, 19.44], [-5.5, 3.17, 20.91], [-5.5, -1.06, 22.37], [-3.7, 4.15, 25.32], [-5.44, 3.16, 26.95], [-5.39, -0.06, 29.39], [-7.33, -2.11, 7.59], [-9.16, -3.17, 9.06], [-0.0, 2.12, 10.52], [-7.33, -2.12, 13.52], [0.0, 0.0, 14.98], [0.0, 2.12, 16.44], [-7.33, -2.12, 19.44], [0.0, 0.0, 20.91], [0.0, 2.12, 22.37], [-7.24, -2.1, 25.47], [-0.04, 6.3, 26.72], [-8.11, -1.65, 30.2], [-9.16, 1.06, 7.59], [-1.83, 3.18, 9.06], [-1.83, 5.29, 10.52], [0.0, 4.23, 13.52], [-1.83, 3.17, 14.98], [-1.83, 5.29, 16.44], [0.0, 4.23, 19.44], [-1.83, 3.17, 20.91], [-1.83, 5.29, 22.37], [-9.1, 1.11, 25.11], [-1.7, 3.13, 26.54], [-2.4, 4.71, 29.24], [-3.49, 4.71, 42.9], [-1.92, 3.12, 42.27], [-5.07, 3.12, 42.27], [-9.14, 1.53, 42.08], [-7.01, 1.54, 42.08], [-3.5, 4.71, 41.18], [-8.08, -0.05, 40.78], [-5.76, -1.64, 40.06], [-1.24, 4.71, 40.06], [-3.5, 3.12, 39.41], [-8.08, 1.54, 38.83], [-6.45, -0.05, 37.89], [-0.54, 3.12, 37.88], [-4.49, 4.71, 37.88], [-2.5, 4.71, 37.88], [-8.08, 1.54, 36.94], [-3.5, 3.12, 36.34], [-1.21, 4.71, 35.71], [-5.77, -1.64, 35.7], [-8.07, -0.05, 35.09], [-3.5, 4.71, 34.46], [-1.86, 3.12, 33.54], [-5.12, 3.12, 33.51], [-9.13, 1.54, 33.57], [-7.0, 1.54, 33.55], [-3.49, 4.7, 32.57], [-8.09, -0.05, 32.14], [-5.82, -1.64, 31.25], [-1.15, 4.69, 31.33], [-3.46, 3.13, 30.79], [-3.49, 1.54, 42.9], [-1.92, -0.05, 42.27], [-5.07, -0.05, 42.27], [-9.14, -1.64, 42.08], [-7.01, -1.64, 42.08], [-3.5, 1.53, 41.18], [-8.08, 3.12, 40.78], [-5.76, 1.54, 40.06], [-1.24, 1.54, 40.06], [-3.5, -0.05, 39.41], [-8.08, -1.64, 38.83], [-6.45, 3.12, 37.89], [-0.54, -0.05, 37.88], [-4.49, 1.53, 37.88], [-2.5, 1.54, 37.88], [-8.08, -1.64, 36.94], [-3.5, -0.05, 36.34], [-1.21, 1.53, 35.71], [-5.77, 1.54, 35.7], [-8.07, 3.12, 35.1], [-3.5, 1.54, 34.46], [-1.88, -0.05, 33.53], [-5.12, -0.05, 33.49], [-9.13, -1.64, 33.56], [-7.0, -1.64, 33.55], [-3.49, 1.55, 32.57], [-8.08, 3.12, 32.15], [-5.82, 1.54, 31.24], [-1.15, 1.56, 31.33], [-3.46, -0.05, 30.85]], "largest_force_eV_per_A": 0.027}, "notes_on_the_results": {"warnings": ["The joined cell has rearranged, moving an atom of S in SnS₂ by 2.3 Å, and another search could end elsewhere.", "The crystals have begun to react or mix, and the values include that. These atoms have lost at least half of their shortest bonds to their own crystal, and are bonded to the other: 2 S of SnS₂ (from Sn to Ta)."]}, "run_times": ["structure search with the learned potential PET-MAD and D3 (120 atoms): 234 s on 16 vCPUs (AMD EPYC).", "r²SCAN+rVV10 potentials and edges of a bulk crystal in our DFT code (3 atoms): 4 s on 16 vCPUs (AMD EPYC).", "HSE06 band edges of a bulk crystal in our DFT code (3 atoms): 7 s on 16 vCPUs (Intel Xeon).", "r²SCAN+rVV10 relaxation of a slab in our DFT code, 3 runs (60 to 120 atoms): 24 to 573 s each on 16 vCPUs (AMD EPYC, Intel Xeon).", "r²SCAN+rVV10 single point of a slab in our DFT code, 3 runs (60 to 120 atoms): 78 to 270 s each on 16 vCPUs (AMD EPYC).", "structure search with the learned potential PET-MAD and D3 (120 atoms): 213 s on 16 vCPUs (AMD EPYC).", "HSE06 band edges of SnS₂, at listed points and over the zone, in our DFT code (3 atoms): 11 s on 16 vCPUs (AMD EPYC)."]}